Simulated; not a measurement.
{"property": "segregation of a dopant, solute or vacancy to a planar fault", "host": "Ge", "host_structure": "diamond-cubic", "fault": "intrinsic stacking fault on (1 1 1)", "guest": "interstitial H, at a charge of +1", "series": ["Interstitials at the intrinsic stacking fault on (1 1 1) in diamond-cubic Ge"], "definition": "A segregation energy is that of the cell with the guest at a site, less that with it at the reference, 11.5 Å from the fault's middle. A negative one means that the fault binds the guest. The cell has a uniform background of opposite charge, and no free carriers. The record is for this charge alone, which needn't be the stable one.", "method": "r²SCAN in VASP 6.6.1, with plane waves and PAW, in a fixed periodic cell of 192 sites, in which the faults lie 26 Å apart and the guest 13.9 Å from its images. The learned potential PET-MAD, which knows no charge, relaxed 16 starts, in the empty spheres and bonds near the fault and far from it. r²SCAN relaxed every atom from 12 starts, among them the potential's lowest forms, shaken and without symmetry. It took the PAW files Ge and H, and our own optimiser moved the atoms. Any Bader charges are critic2's, on VASP's grid, and any moments are within the PAW spheres. The plane waves had a cutoff of 350 eV, with Gaussian smearing of 0.01 eV, and energies are taken to zero width. The k-mesh was 2×2×1, shifted off Γ. Each final structure was run with and without spin, unless it had closed shells and a gap of over 0.4 eV, and the lower state kept. HSE06 and PBEsol repeated the main sites as single points on r²SCAN's structures, at 350 and 350 eV. The structures were scaled by 1.004 for PBEsol, which brings the pure host to that functional's own volume. HSE06 began from r²SCAN's spin, at the one k-point (¼, ¼, ¼) and with a coarser grid for the orbitals, and its energies add r²SCAN's change from those to its own mesh and grid. There is no spin–orbit coupling, and no vibration or temperature. Neighbours are listed out to 3.00 Å, or to 1.22 times the nearest one's distance if that is more. The clean fault's and the perfect crystal's values are from smaller cells, with their own meshes and cutoffs. VASP's warning BRMIX is harmless where it comes from starting a charged cell with neutral atoms' densities.", "known_errors": "No segregation energy has been checked against a measurement. Wider or longer cells moved ten guests' energies by 0.003 eV (3%) on average, and at most by 0.019. A search with about three times the starts, and harder shakes, changed one of 32 cases drawn at random by over 0.01 eV: an interstitial H, by 0.08. None of those guests had a lone pair. Any checks and tests that are quoted were made in another program, our DFT code, on like cells. On 33 cases in semiconductors, the two programs' segregation energies differed on average by 0.005 eV (2%) in r²SCAN and 0.004 (2%) in HSE06, and at most by 0.04 of 1.5 eV.", "segregation_energy_on_the_lowest_site_found_in_the_fault's_own_layers_eV": {"r2SCAN": -0.065, "HSE06": -0.057, "PBEsol": -0.067}, "agreement": "The methods agree on the sign. They span 0.01, or 16% of their mean size.", "sites": [{"height_ang": 0.0, "segregation_energy_eV": {"r2SCAN": -0.041}, "r2SCAN": {"neighbours_ang": "2 Ge at 1.664", "bader_charge_e": -0.4, "gap_on_a_mesh_that_misses_the_band_edges_eV": 0.58}}, {"height_ang": -1.34, "segregation_energy_eV": {"r2SCAN": 0.554}, "r2SCAN": {"neighbours_ang": "1 Ge at 1.635, 1 Ge at 2.690, 1 Ge at 2.696, 1 Ge at 2.705, 1 Ge at 2.869, 1 Ge at 2.879, 1 Ge at 2.888, 1 Ge at 2.895", "bader_charge_e": -0.4, "gap_on_a_mesh_that_misses_the_band_edges_eV": 0.11}}, {"height_ang": -1.65, "segregation_energy_eV": {"r2SCAN": -0.065, "HSE06": -0.057, "PBEsol": -0.067}, "r2SCAN": {"neighbours_ang": "1 Ge at 1.662, 1 Ge at 1.669", "bader_charge_e": -0.4, "gap_on_a_mesh_that_misses_the_band_edges_eV": 0.75}}, {"height_ang": -3.3, "segregation_energy_eV": {"r2SCAN": -0.019}, "r2SCAN": {"neighbours_ang": "1 Ge at 1.655, 1 Ge at 1.668", "bader_charge_e": -0.4, "gap_on_a_mesh_that_misses_the_band_edges_eV": 0.6}}, {"height_ang": -4.94, "segregation_energy_eV": {"r2SCAN": 0.009}, "r2SCAN": {"neighbours_ang": "2 Ge at 1.660", "bader_charge_e": -0.4, "gap_on_a_mesh_that_misses_the_band_edges_eV": 0.68}}, {"height_ang": -10.99, "segregation_energy_eV": {"r2SCAN": 0.817}, "r2SCAN": {"neighbours_ang": "1 Ge at 1.644, 2 Ge at 2.593, 1 Ge at 2.605, 2 Ge at 2.788, 1 Ge at 2.809, 1 Ge at 2.967, 2 Ge at 2.986", "bader_charge_e": -0.4, "gap_on_a_mesh_that_misses_the_band_edges_eV": 0.0}}, {"height_ang": -11.5, "role": "the reference", "stands_at_eV": 0.0, "r2SCAN": {"neighbours_ang": "2 Ge at 1.661", "bader_charge_e": -0.4, "gap_on_a_mesh_that_misses_the_band_edges_eV": 0.62}}, {"height_ang": 13.13, "segregation_energy_eV": {"r2SCAN": 0.008}, "r2SCAN": {"neighbours_ang": "2 Ge at 1.660", "bader_charge_e": -0.4, "gap_on_a_mesh_that_misses_the_band_edges_eV": 0.64}}], "clean_fault_r2SCAN": {"energy_mJ_per_m2": 77.3, "expansion_along_the_normal_ang": 0.038, "volume_for_each_site_ang3": 22.94}, "perfect_crystal_r2SCAN": {"space_group": "Fd-3m (227)", "unstrained_cell_to_which_the_indices_refer": {"a_ang": 5.68, "b_ang": 5.68, "c_ang": 5.68, "alpha": 90.0, "beta": 90.0, "gamma": 90.0}, "bulk_modulus_at_fixed_shape_and_sites_GPa": 73, "unstrained_gap_on_its_own_denser_mesh_eV": 0.37}, "structures_r2SCAN": {"about": "The atoms are those nearest the guest, in Å from it, with z along the fault's normal.", "cell_ang": [[12.049, -6.957, 0.0], [0.0, 13.913, 0.0], [0.0, 0.0, 26.272]], "at_a_height_of_-1.65_ang": ["H 0.000 0.000 0.000", "Ge 0.027 0.021 1.662", "Ge 0.027 0.021 -1.668", "Ge 0.027 -2.379 -2.123", "Ge 0.027 -2.378 2.126", "Ge -2.051 1.222 -2.122", "Ge -2.051 1.223 2.124", "Ge 2.104 1.221 -2.118", "Ge 2.104 1.222 2.120", "Ge -1.996 -3.460 -1.238", "Ge -1.996 -3.460 1.240", "Ge -4.000 0.011 -1.238", "Ge -4.000 0.012 1.239", "Ge 2.052 -3.460 -1.238", "Ge 2.052 -3.460 1.239", "Ge -1.976 3.517 -1.238", "Ge -1.976 3.518 1.239", "Ge 4.057 0.010 -1.238", "Ge 4.057 0.011 1.239", "Ge 2.032 3.518 -1.238", "Ge 2.032 3.519 1.239"], "at_the_reference": ["H 0.000 0.000 0.000", "Ge -0.028 0.002 -1.661", "Ge -0.029 0.002 1.662", "Ge 2.048 -1.197 2.117", "Ge 2.048 1.201 -2.117", "Ge -0.029 -2.396 -2.115", "Ge -0.030 2.401 2.115", "Ge -2.106 -1.197 2.113", "Ge -2.106 1.201 -2.112", "Ge 3.996 0.015 1.231", "Ge 3.997 -0.011 -1.231", "Ge 1.996 -3.478 -1.230", "Ge 1.971 -3.492 1.232", "Ge 1.995 3.481 1.231", "Ge 1.972 3.495 -1.231", "Ge -2.054 -3.478 -1.231", "Ge -2.031 -3.493 1.231", "Ge -2.031 3.497 -1.230", "Ge -2.056 3.482 1.232", "Ge -4.056 -0.011 -1.230", "Ge -4.057 0.015 1.231"]}, "run_times": ["r²SCAN relaxation of the perfect crystal, in VASP (2 atoms): 169 s on 16 vCPUs (AMD EPYC).", "r²SCAN relaxation of a fault, with single points of it and of the perfect crystal, in VASP (16 atoms): 243 s on 32 vCPUs (AMD EPYC).", "a search of a guest's sites and forms on the learned potential PET-MAD (192 atoms): 143 s on 16 vCPUs (AMD EPYC).", "r²SCAN runs of the wide cell without a guest, in VASP, 2 runs (192 atoms): 540 to 1,916 s each on 32 vCPUs (AMD EPYC, Intel Xeon).", "r²SCAN relaxation and single point of a guest at one site, in VASP, 12 runs (193 atoms): 1,304 to 4,223 s each on 32 vCPUs (AMD EPYC).", "HSE06 single points on r²SCAN's structures, in VASP, 2 runs (193 atoms): 2,293 to 2,803 s each on 32 vCPUs (AMD EPYC).", "PBEsol search for the perfect crystal's volume, in VASP (2 atoms): 15 s on 16 vCPUs (AMD EPYC).", "PBEsol single points on r²SCAN's structures, in VASP, 2 runs (193 atoms): 271 to 1,124 s each on 32 vCPUs (AMD EPYC)."]}